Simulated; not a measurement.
{"formula": "CmZr2F12", "space_group": "C2/m", "property": "orbital make-up of the electronic states", "method": {"name": "r²SCAN, with Löwdin's projections of the states", "program": "our DFT code", "known_error": "In our tests on 61 crystals, our DFT code and VASP agreed within 0.05 eV on a centre and 1 point on a share nine times in ten, but another choice of orbitals often changes a share by 10 to 60% of itself, and typically moves a centre by 0.1 eV, or by 0.3 for an early metal's d and 0.7 for a metal's p."}, "notes": ["Our DFT code projects the states on free atoms' orbitals, made orthogonal by Löwdin's method, and our own script averages over energy, so counts and shares are approximate.", "A shell's centre is the mean energy of the middle 80% of its filled states, over all its element's atoms, and its marks are the means around their 10% and 90% points. Its count includes its share of the bonds, so a formally empty shell has one too.", "What a shell has below the lowest energy that is counted, as in the 2s bands of N, O and F, is left out, so its count can be short.", "Energies are from the Fermi level, and states are counted down to −12 eV. A shell may have gaps between its marks, so its centre is a mean and needn't be a level. Weight in a distant band can pull a mark far out, and the centre too.", "In reality the 5f states of Cm are much changed by spin–orbit coupling and by correlation, which are left out, so their figures are only a rough guide.", "Densities of states are of both spins, and are converged to about 5%, except beside narrow peaks and in dips. Those at the Fermi level are averaged over about 0.1 eV, so beside a steep edge they take in its tail.", "The rest of the states lies in shells that aren't named, such as most elements' outer s, or in no orbital, as between the atoms. Most metals' empty p shells aren't projected on, so their neighbours' counts and shares take in part of that weight.", "The d shell of Cm is wide enough to take in part of the neighbours' states, so its weight in the filled states and at the Fermi level can be too high.", "The remaining notes are on the crystal's structure and ground state.", "Nearly all the compounds of Cm from which the hull is built are copies of like elements' compounds, so a missing competing phase is likelier than usual.", "A partly filled 5f shell has several states in r²SCAN, and a calculation can end in one that is up to 0.1 eV per atom above the lowest, with another gap and another ranking of the magnetic orders.", "The ground state's moments on curium are the spins alone, without the orbital moments that spin–orbit coupling brings. The real moments on curium, and their order, may be quite different, or they may vanish.", "r²SCAN can choose the wrong magnetic order in a metal."], "values": {"filled_shells": {"Cm 6d": {"electrons_per_atom": 1.0, "centre_eV": -3.11, "lower_mark_eV": -3.9, "upper_mark_eV": -1.6}, "Cm 5f": {"electrons_per_atom": 6.6, "centre_eV": -1.06, "lower_mark_eV": -2.8, "upper_mark_eV": -0.2}, "Zr 4d": {"electrons_per_atom": 1.4, "centre_eV": -3.29, "lower_mark_eV": -4.1, "upper_mark_eV": -1.7}, "F 2p": {"electrons_per_atom": 5.5, "centre_eV": -1.94, "lower_mark_eV": -3.7, "upper_mark_eV": -0.5}}, "states_at_the_fermi_level_per_eV_per_atom": 0.35, "mean_states_per_eV_per_atom_in_ranges_from_the_fermi_level": {"−1.5 to 0 eV": 1.42, "−0.3 to 0 eV": 0.87, "0 to 0.3 eV": 0.2, "0 to 1.5 eV": 0.044}, "shares_at_the_fermi_level_percent": {"Cm 5f": 50, "F 2p": 49, "the rest": 1}, "states_at_the_fermi_level_per_eV_per_atom_of_its_element": {"Cm 6d": 0.012, "Cm 5f": 2.6, "Zr 4d": 0.012, "F 2p": 0.21}}, "structure": {"cell": {"a": 12.504, "b": 10.318, "c": 7.84, "beta": 128.34}, "sites": [["Cm", "4g", 0, 0.2214, 0], ["Zr", "4i", 0.1902, 0, 0.5692], ["Zr", "4i", 0.3499, 0, 0.2218], ["F", "2a", 0, 0, 0], ["F", "2c", 0, 0, 0.5], ["F", "4h", 0, 0.3846, 0.5], ["F", "4i", 0.2234, 0, 0.861], ["F", "4i", 0.2924, 0, 0.4333], ["F", "8j", 0.0644, 0.3713, 0.8661], ["F", "8j", 0.0797, 0.139, 0.3299], ["F", "8j", 0.1818, 0.3472, 0.2779], ["F", "8j", 0.2083, 0.1446, 0.1086]], "relaxed_in": "r²SCAN", "starting_structure": "a guess, made by putting other elements into another crystal's structure, with its cell estimated from like compounds, by learned potentials and a fit to DFT's volumes"}, "ground_state": {"method": "r²SCAN", "program": "our DFT code", "energy_above_hull_meV_per_atom": 15, "magnetic_order": "ferromagnetic"}, "notes_on_the_results": {"notes": ["Within 1.5 eV of the Fermi level the density of states, per eV and atom and averaged over about 0.1 eV, is highest (1.84) at −0.85 eV. Within 1.5 eV of the Fermi level it is lowest (0.000) at the upper end of that range.", "The remaining notes are on the crystal's structure and ground state.", "The ground state's Fermi level lies about 0.3 eV below a gap of about 3.1 eV, with 2 holes between them for every 30 atoms. r²SCAN puts the filled 5f levels of curium too high and the empty ones too low, which can close a gap, and then makes its magnetic order unreliable. Such salts are usually insulators, so the real crystal may well have a gap."]}, "run_times": {"this_property": ["Our DFT code, r²SCAN single point with density of states (30 atoms, 150 k-points, 1,100-point k-mesh for the density of states, spin-polarised): 25 min on 16 vCPUs (Intel Xeon)."]}}